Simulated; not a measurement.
{"material": "amorphous Si₆₁La₂₂Y₁₇ oxynitride with 37% N", "family": "silicate, aluminate and oxynitride glasses", "design": {"Al": 0, "Mg": 0, "Sr": 0, "La": 22, "Y": 17, "Sc": 0, "Ta": 0, "Ti": 0, "nitrogen": 37}, "nominal_atomic_percent": {"Si": 24.18, "La": 8.72, "Y": 6.74, "O": 38.03, "N": 22.34}, "method": "One small cell of this glass, which a learned potential quenched from the melt. r²SCAN in the DFT code relaxed the atoms without spin, in a cell whose volume the potential had set, and HSE06 was run on the result. A gap lies between a cell's highest filled and lowest empty levels at Γ, so tail and defect states count. The formation energy is from the elements' crystals and O₂ and N₂ molecules, with no correction. The quench is many orders of magnitude faster than any real melt's, and the glass has no hydrogen or pores, so a deposited film may be denser or lighter. This composition may crystallise, unmix or lose nitrogen when it is really melted.", "check_against_measurements": "None of these values has been checked against measurements.", "atoms_in_the_cell": {"La": 7, "N": 17, "O": 30, "Si": 18, "Y": 6}, "shows_crystalline_order": false, "formation_energy_ev_per_atom": -2.55, "r2scan_gap_ev": 2.918, "hse06_gap_ev": 3.798, "relaxation": {"converged": true, "steps": 7, "energy_change_ev": -0.133, "largest_force_left_ev_per_angstrom": 0.042}, "structure_from_the_learned_potential": {"cubic_cell_side_angstrom": 10.199, "positions_angstrom": {"La": [[1.969, 9.931, 9.915], [2.648, 1.746, 6.46], [4.81, 7.233, 10.098], [9.329, 4.854, 3.023], [3.142, 3.618, 9.695], [3.061, 2.835, 3.141], [7.603, 3.696, 9.848]], "N": [[7.652, 2.834, 2.234], [2.555, 8.112, 8.559], [3.654, 6.142, 1.714], [10.095, 4.78, 5.721], [1.508, 5.984, 3.658], [5.208, 1.446, 2.499], [6.488, 4.983, 6.211], [6.866, 1.109, 7.462], [0.635, 5.807, 8.56], [5.172, 4.247, 3.195], [8.537, 6.719, 7.137], [6.922, 8.789, 8.671], [7.239, 1.104, 4.485], [2.118, 6.369, 6.295], [1.103, 6.922, 1.0], [7.0, 8.001, 5.42], [4.451, 7.789, 6.522]], "O": [[9.078, 1.81, 9.587], [9.694, 1.228, 3.069], [1.77, 1.172, 4.22], [8.743, 4.098, 7.905], [2.555, 3.958, 5.206], [6.712, 6.107, 9.208], [5.961, 0.709, 10.048], [4.516, 1.764, 5.004], [5.442, 3.465, 0.641], [9.273, 5.095, 0.6], [2.547, 9.572, 6.251], [8.967, 7.456, 9.694], [9.537, 1.728, 6.743], [5.098, 9.45, 4.234], [4.365, 10.06, 8.14], [7.958, 6.055, 4.222], [9.936, 9.563, 4.978], [3.379, 1.519, 0.645], [1.365, 1.775, 8.61], [4.695, 6.887, 4.154], [6.172, 6.706, 1.983], [4.217, 9.331, 0.983], [9.276, 7.521, 2.526], [7.697, 10.103, 2.084], [3.922, 3.238, 7.65], [3.451, 5.709, 8.576], [9.847, 9.954, 8.34], [1.73, 4.223, 1.605], [1.267, 9.09, 3.027], [0.088, 9.433, 0.903]], "Si": [[0.37, 8.2, 1.908], [7.449, 6.302, 5.778], [2.111, 6.541, 7.997], [9.979, 1.413, 8.269], [10.107, 6.282, 10.066], [6.017, 0.084, 8.44], [4.966, 5.879, 2.764], [9.635, 5.318, 7.278], [0.512, 0.224, 3.883], [5.948, 3.108, 2.189], [5.364, 8.098, 5.207], [2.045, 5.802, 2.025], [3.505, 8.852, 7.356], [7.701, 7.239, 8.59], [8.034, 1.293, 2.954], [4.753, 0.66, 1.015], [5.565, 0.882, 4.154], [1.441, 5.214, 5.234]], "Y": [[7.562, 2.852, 6.266], [4.345, 5.076, 6.476], [8.391, 9.93, 10.146], [8.354, 9.749, 6.466], [7.382, 8.078, 3.155], [2.477, 7.925, 4.698]]}}, "structure_relaxed_by_dft": {"cubic_cell_side_angstrom": 10.199, "positions_angstrom": {"La": [[1.966, 9.931, 9.917], [2.511, 1.802, 6.399], [4.8, 7.233, 10.106], [9.335, 4.912, 3.023], [3.138, 3.599, 9.663], [3.086, 2.807, 3.108], [7.598, 3.716, 9.83]], "N": [[7.652, 2.847, 2.241], [2.586, 8.109, 8.571], [3.674, 6.151, 1.74], [10.113, 4.751, 5.719], [1.496, 6.009, 3.655], [5.223, 1.456, 2.495], [6.507, 4.937, 6.211], [6.906, 1.114, 7.496], [0.644, 5.805, 8.545], [5.182, 4.248, 3.209], [8.53, 6.699, 7.149], [6.916, 8.783, 8.655], [7.224, 1.065, 4.469], [2.121, 6.372, 6.292], [1.105, 6.91, 0.998], [6.981, 7.983, 5.445], [4.401, 7.812, 6.499]], "O": [[9.095, 1.831, 9.594], [9.666, 1.209, 3.068], [1.747, 1.139, 4.161], [8.769, 4.082, 7.902], [2.563, 3.981, 5.146], [6.724, 6.113, 9.246], [5.963, 0.714, 10.043], [4.479, 1.7, 5.013], [5.437, 3.486, 0.653], [9.274, 5.099, 0.583], [2.506, 9.616, 6.297], [8.982, 7.466, 9.693], [9.604, 1.733, 6.748], [5.102, 9.417, 4.21], [4.366, 10.071, 8.159], [7.966, 6.058, 4.256], [9.924, 9.54, 4.966], [3.385, 1.516, 0.637], [1.387, 1.795, 8.621], [4.677, 6.84, 4.2], [6.186, 6.724, 2.034], [4.211, 9.337, 0.983], [9.282, 7.498, 2.523], [7.682, 10.105, 2.054], [3.86, 3.235, 7.604], [3.452, 5.704, 8.576], [9.873, 9.976, 8.365], [1.755, 4.235, 1.612], [1.26, 9.059, 3.019], [0.071, 9.428, 0.909]], "Si": [[0.366, 8.186, 1.9], [7.431, 6.292, 5.806], [2.128, 6.55, 7.996], [9.998, 1.43, 8.287], [10.115, 6.279, 10.053], [6.015, 0.093, 8.443], [4.981, 5.883, 2.793], [9.636, 5.308, 7.267], [0.483, 0.198, 3.859], [5.953, 3.128, 2.195], [5.355, 8.082, 5.206], [2.067, 5.805, 2.034], [3.496, 8.886, 7.363], [7.703, 7.238, 8.604], [8.009, 1.291, 2.937], [4.758, 0.661, 1.012], [5.543, 0.856, 4.154], [1.446, 5.229, 5.217]], "Y": [[7.603, 2.859, 6.265], [4.346, 5.054, 6.429], [8.391, 9.955, 10.123], [8.365, 9.744, 6.496], [7.409, 8.122, 3.186], [2.489, 7.946, 4.736]]}}, "run_times": ["a learned potential's quench at 7 K/ps in LAMMPS, 4 melts to a run, 4 runs (399 to 401 atoms): 3,710 to 4,178 s each on 4 vCPUs (AMD EPYC).", "a learned potential's quench of 6 small cells in LAMMPS (81 atoms): 201 s on 4 vCPUs (AMD EPYC).", "r²SCAN relaxation, 6 runs (78 to 83 atoms): 38 to 90 s each on 16 vCPUs (Intel Xeon).", "r²SCAN single point, 6 runs (78 to 83 atoms): 6 to 16 s each on 16 vCPUs (AMD EPYC, Intel Xeon).", "HSE06 single point, 6 runs (78 to 83 atoms): 20 to 38 s each on 16 vCPUs (Intel Xeon)."]}